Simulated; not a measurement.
{"formula": "Gd4Zr3O12", "space_group": "P1", "property": "surface energy and band edges", "of": {"face": "(1 1 1)", "terminations": ["2 O, with O at 0.21 Å beneath it as cut", "3 O, with 2 O at 0.28 Å beneath it as cut"]}, "method": {"name": "r²SCAN on a slab", "program": "dft"}, "notes": ["The cut breaks 9.6 Gd–O (2.30 to 2.49 Å) and 4.8 Zr–O (2.16 to 2.23 Å) bonds per nm², for the two new faces together.", "The slab's two sides differ, so its energy and stress are their means, and any pair of numbers is in the order of the terminations.", "The slab is bare and stoichiometric. A learned potential (PET-OMat, with Tb for Gd) chose its cut.", "The remaining notes are on the crystal's structure and ground state.", "The gap in r²SCAN is typically 20 to 30% too narrow, by our tests.", "r²SCAN can choose the wrong magnetic order, or give one to a crystal that really has none."], "caution": "Some of these results are doubtful; see the notes after them.", "values": {"mean_surface_energy_J_per_m2": null, "ionisation_energy_eV": null, "electron_affinity_eV": null}, "structure": {"cell": {"a": 6.436, "b": 6.451, "c": 6.45, "alpha": 98.64, "beta": 99.85, "gamma": 99.16}, "sites": [["Gd", "1a", 0, 0, 0], ["Gd", "1a", 0.0926, 0.558, 0.254], ["Gd", "1a", 0.5329, 0.3015, 0.1723], ["Gd", "1a", 0.6974, 0.8347, 0.4734], ["Zr", "1a", 0.2514, 0.0898, 0.5564], ["Zr", "1a", 0.3866, 0.6921, 0.8578], ["Zr", "1a", 0.7775, 0.3944, 0.7242], ["O", "1a", 0.0728, 0.6033, 0.895], ["O", "1a", 0.2147, 0.2568, 0.302], ["O", "1a", 0.322, 0.7774, 0.5518], ["O", "1a", 0.3385, 0.0048, 0.9349], ["O", "1a", 0.4441, 0.3763, 0.7714], ["O", "1a", 0.4631, 0.6404, 0.1716], ["O", "1a", 0.5698, 0.1387, 0.4783], ["O", "1a", 0.7074, 0.7452, 0.8079], ["O", "1a", 0.8141, 0.5067, 0.4468], ["O", "1a", 0.8194, 0.2851, 0.0212], ["O", "1a", 0.9794, 0.1396, 0.6794], ["O", "1a", 0.988, 0.8807, 0.3076]], "relaxed_in": "r²SCAN", "starting_structure": "a guess, made by putting other elements into another crystal's structure, and relaxing or resizing it with learned potentials", "slab": {"atoms": 114, "thickness_A": 18.4, "surface_cell": {"a": 9.81, "b": 9.78, "gamma": 119.6}}}, "ground_state": {"method": "r²SCAN", "program": "dft", "energy_above_hull_meV_per_atom": 10, "magnetic_order": "ferrimagnetic"}, "notes_on_the_results": {"notes": ["As cut, the slab has an electric field inside, from a polar cut or from charge that passes between its sides, and it wasn't relaxed. Another termination of this face needn't have one. Such a field tilts a slab's levels, and makes its energy depend on its thickness. So its figures are unreliable, and none is given as a value.", "The remaining notes are on the crystal's structure and ground state.", "The crystal lies 10 meV per atom above another structure of this formula, one built by analogy with a form of Y₄Zr₃O₁₂, in space group P-1.", "Its opposed Gd moments are equal, as in an antiferromagnet, and it counts as ferrimagnetic only because no symmetry relates their sites."], "on_the_method": {"known_error": "None applies, since it gives no value."}}, "run_times": {"this_property": ["The learned potential PET-OMat, first guess at the structure, which DFT may not use (19 atoms): 15 s on 4 vCPUs (Intel Xeon).", "The learned potential PET-OMat, screening and relaxations of candidate slabs, 9 runs: from 8 s (at most 96 atoms) to 5.0 min (at most 96 atoms, 16 faces) on 16 vCPUs, summing to 13 min.", "r²SCAN single point, 15 runs (spin-polarised): from 24 s (19 atoms, 78 k-points) to 23 min (171 atoms, 6 k-points, cell with vacuum) on 16 vCPUs, summing to 82 min.", "r²SCAN single point, 2 runs (171 atoms, 24 k-points, spin-polarised, cell with vacuum): 28 to 37 min each on 32 vCPUs (Intel Xeon).", "r²SCAN relaxation in a fixed cell, 2 runs (4 k-points, spin-polarised, cell with vacuum, 6 steps): 6.5 min (114 atoms) and 10 min (171 atoms) on 16 vCPUs (Intel Xeon).", "r²SCAN single point with band energies, 2 runs (spin-polarised): 17 s (19 atoms, 36 k-points, bands at 1 k-point) and 12 min (171 atoms, 6 k-points, bands at 14 k-points, cell with vacuum) on 16 vCPUs.", "r²SCAN single point with band energies (19 atoms, 3×3×3 k-mesh, bands at 1 k-point, spin-polarised): 47 s on 4 vCPUs (Intel Xeon).", "HSE06 single point with band energies (19 atoms, 3×3×3 k-mesh, bands at 4 k-points, spin-polarised): 81 s on 16 vCPUs (AMD EPYC).", "HSE06 single point (114 atoms, 2 k-points, spin-polarised, cell with vacuum): 5.1 min on 16 vCPUs (AMD EPYC).", "Together these used 70 vCPU-hours.", "These runs were for 5 cuts of its faces together."]}}